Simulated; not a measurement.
{"series": "Clusters of 4 atoms on Mo(110), with half a layer of O in threefold hollows (2×1)", "what_changes": "the metal", "about": "These values are gathered from the members' own records, and the series may have further members that aren't given here. A pair of members is compared in the methods that have both. The methods disagree on it if two put it in opposite orders, each by more than any stated margin, and it's otherwise too close to tell if one is within that margin. Signs are counted likewise. A percentage is null where the mean size is within the margin. Agreement between methods doesn't show that they're right.", "quantities": [{"quantity": "heaped less flat, for the whole cluster (positive if flat is lower), in eV", "methods_and_checks": ["Slab DFT in our DFT code, on the lowest flat and heaped clusters that a search with learned potentials and DFT found. Each semilocal method relaxed those, and any hybrid's or VASP's values are single points. A positive binding is a gain. One that breaks or much stretches a bond of the slab counts as reacted, and is used only where no other was found, or where most clusters react. A cluster is heaped if an atom sits on top of others, or stands over 1.2 Å above one and clearly further from the slab, so an upright one counts. Any other is called flat, and can be tilted, puckered or even three-dimensional. Either may be a saddle. This method missed our own marks against measurements. In r²SCAN+rVV10, dimers' binding on metals had a median error of 47% (0.09 eV; always guessing the measured median gives 34%), too strong in 6 of 14, with the right sign in 10 of 11 changes over 0.1 eV. Lone atoms' binding, nearly all on metals, had a median error of 26% (0.53 eV; always guessing the measured median gives 15%), too strong in 21 of 26, with the right sign in 48 of 62 changes over 0.1 eV. Whether the flat cluster of six is the lower gave the observed wetting in 50 of 59 pairs, and wrongly said 'wets' in 9 and 'does not wet' in 0, while guessing that metals alone are wetted gets 50. No nitride, silica or passivated face was among these. The search can miss a form's lowest cluster, and the slab, its mesh or a sheet's cell can be too small. A search of twice the effort from another seed, on 25 random pairs whose surface mostly stays intact, ended over 0.1 eV lower for 8 of 129 structures and as much higher for 1 (by at most 1.2 eV, or 11% of that one's binding against free atoms). It found 6 forms that the first hadn't, and missed 3. With a denser mesh (and a metal one layer thicker) or a wider sheet, the binding per atom of 12 clusters of four against free atoms moved by at most 0.09 eV (2%). Heaped less flat moved by at most 0.11 eV (10% of its mean size), but for one case whose new search missed the lowest heap, by 2.0 eV."], "members": [{"member": "Ag", "note": "Its own record lists doubts.", "r²SCAN+rVV10": 0.09, "RPBE": -0.42, "PBEsol": -0.13}, {"member": "Au", "note": "Its own record lists doubts.", "r²SCAN+rVV10": -1.07, "PBEsol": -1.17}, {"member": "Bi", "note": "Its flat form's atoms differ in height by 1.1 Å, so that form isn't a level layer. Its own record lists doubts.", "r²SCAN+rVV10": 0.93, "RPBE": 0.29, "PBEsol": 0.9}, {"member": "Cu", "note": "Its own record lists doubts.", "r²SCAN+rVV10": 0.62, "RPBE": 0.21, "PBEsol": 0.61}, {"member": "In", "r²SCAN+rVV10": 0.63, "RPBE": 0.37, "PBEsol": 0.51}, {"member": "Sn", "note": "Its own record lists doubts.", "r²SCAN+rVV10": 0.6, "RPBE": 0.36, "PBEsol": 0.52}, {"member": "Zn", "note": "Its flat form's atoms differ in height by 0.9 Å, so that form isn't a level layer. A reacted structure lies 0.6 eV lower in r²SCAN+rVV10. Its own record lists doubts.", "r²SCAN+rVV10": 0.18, "RPBE": 0.1, "PBEsol": 0.29}], "agreement": {"margin": 0.05, "all methods": {"on_each_member's_sign": {"agree": 6, "disagree": 1}, "on_each_pair's_order": {"agree": 16, "disagree": 4, "too_close_to_tell": 1}}, "PBEsol against r²SCAN+rVV10": {"on_each_member's_sign": {"agree": 6, "disagree": 1}, "on_each_pair's_order": {"agree": 18, "disagree": 0, "too_close_to_tell": 3}, "mean_difference": -0.0643, "mean_absolute_difference_as_percent_of_the_mean_size": 16.3, "mean_absolute_difference_in_changes_between_members_as_percent_of_their_mean_size": 17.0}, "RPBE against r²SCAN+rVV10": {"on_each_member's_sign": {"agree": 5, "disagree": 1}, "on_each_pair's_order": {"agree": 10, "disagree": 2, "too_close_to_tell": 3}, "mean_difference": -0.357, "mean_absolute_difference_as_percent_of_the_mean_size": 70.2, "mean_absolute_difference_in_changes_between_members_as_percent_of_their_mean_size": 67.5}}}, {"quantity": "binding per atom, against lone adatoms, in eV", "methods_and_checks": ["Slab DFT in our DFT code, on the lowest flat and heaped clusters that a search with learned potentials and DFT found. Each semilocal method relaxed those, and any hybrid's or VASP's values are single points. A positive binding is a gain. One that breaks or much stretches a bond of the slab counts as reacted, and is used only where no other was found, or where most clusters react. A cluster is heaped if an atom sits on top of others, or stands over 1.2 Å above one and clearly further from the slab, so an upright one counts. Any other is called flat, and can be tilted, puckered or even three-dimensional. Either may be a saddle. This method missed our own marks against measurements. In r²SCAN+rVV10, dimers' binding on metals had a median error of 47% (0.09 eV; always guessing the measured median gives 34%), too strong in 6 of 14, with the right sign in 10 of 11 changes over 0.1 eV. Lone atoms' binding, nearly all on metals, had a median error of 26% (0.53 eV; always guessing the measured median gives 15%), too strong in 21 of 26, with the right sign in 48 of 62 changes over 0.1 eV. Whether the flat cluster of six is the lower gave the observed wetting in 50 of 59 pairs, and wrongly said 'wets' in 9 and 'does not wet' in 0, while guessing that metals alone are wetted gets 50. No nitride, silica or passivated face was among these. The search can miss a form's lowest cluster, and the slab, its mesh or a sheet's cell can be too small. A search of twice the effort from another seed, on 25 random pairs whose surface mostly stays intact, ended over 0.1 eV lower for 8 of 129 structures and as much higher for 1 (by at most 1.2 eV, or 11% of that one's binding against free atoms). It found 6 forms that the first hadn't, and missed 3. With a denser mesh (and a metal one layer thicker) or a wider sheet, the binding per atom of 12 clusters of four against free atoms moved by at most 0.09 eV (2%). Heaped less flat moved by at most 0.11 eV (10% of its mean size), but for one case whose new search missed the lowest heap, by 2.0 eV."], "members": [{"member": "Ag", "note": "Its own record lists doubts.", "r²SCAN+rVV10": 0.08, "RPBE": 0.08, "PBEsol": 0.07}, {"member": "Au", "note": "Its own record lists doubts.", "r²SCAN+rVV10": 0.02, "RPBE": 0.05, "PBEsol": 0.05}, {"member": "Bi", "note": "Its flat form's atoms differ in height by 1.1 Å, so that form isn't a level layer. Its own record lists doubts.", "r²SCAN+rVV10": -0.16, "RPBE": -0.14, "PBEsol": -0.19}, {"member": "Cu", "note": "Its own record lists doubts.", "r²SCAN+rVV10": 0.3, "RPBE": 0.17, "PBEsol": 0.25}, {"member": "In", "r²SCAN+rVV10": 0.09, "RPBE": -0.02, "PBEsol": 0.06}, {"member": "Sn", "note": "Its own record lists doubts.", "r²SCAN+rVV10": -0.09, "RPBE": -0.15, "PBEsol": -0.09}, {"member": "Zn", "note": "Its flat form's atoms differ in height by 0.9 Å, so that form isn't a level layer. A reacted structure lies 0.6 eV lower in r²SCAN+rVV10. Its own record lists doubts.", "r²SCAN+rVV10": 0.2, "RPBE": 0.11, "PBEsol": 0.15}], "agreement": {"margin": 0.04, "all methods": {"on_each_member's_sign": {"agree": 5, "disagree": 0, "too_close_to_tell": 2}, "on_each_pair's_order": {"agree": 16, "disagree": 1, "too_close_to_tell": 4}}, "RPBE against r²SCAN+rVV10": {"on_each_member's_sign": {"agree": 5, "disagree": 0, "too_close_to_tell": 2}, "on_each_pair's_order": {"agree": 16, "disagree": 1, "too_close_to_tell": 4}, "mean_difference": -0.0486, "mean_absolute_difference_as_percent_of_the_mean_size": 46.8, "mean_absolute_difference_in_changes_between_members_as_percent_of_their_mean_size": 40.9}, "PBEsol against r²SCAN+rVV10": {"on_each_member's_sign": {"agree": 6, "disagree": 0, "too_close_to_tell": 1}, "on_each_pair's_order": {"agree": 18, "disagree": 0, "too_close_to_tell": 3}, "mean_difference": -0.02, "mean_absolute_difference_as_percent_of_the_mean_size": 21.3, "mean_absolute_difference_in_changes_between_members_as_percent_of_their_mean_size": 17.7}}}, {"quantity": "energy per atom over the bulk metal, in eV", "methods_and_checks": ["Slab DFT in our DFT code, on the lowest flat and heaped clusters that a search with learned potentials and DFT found. Each semilocal method relaxed those, and any hybrid's or VASP's values are single points. A positive binding is a gain. One that breaks or much stretches a bond of the slab counts as reacted, and is used only where no other was found, or where most clusters react. A cluster is heaped if an atom sits on top of others, or stands over 1.2 Å above one and clearly further from the slab, so an upright one counts. Any other is called flat, and can be tilted, puckered or even three-dimensional. Either may be a saddle. This method missed our own marks against measurements. In r²SCAN+rVV10, dimers' binding on metals had a median error of 47% (0.09 eV; always guessing the measured median gives 34%), too strong in 6 of 14, with the right sign in 10 of 11 changes over 0.1 eV. Lone atoms' binding, nearly all on metals, had a median error of 26% (0.53 eV; always guessing the measured median gives 15%), too strong in 21 of 26, with the right sign in 48 of 62 changes over 0.1 eV. Whether the flat cluster of six is the lower gave the observed wetting in 50 of 59 pairs, and wrongly said 'wets' in 9 and 'does not wet' in 0, while guessing that metals alone are wetted gets 50. No nitride, silica or passivated face was among these. The search can miss a form's lowest cluster, and the slab, its mesh or a sheet's cell can be too small. A search of twice the effort from another seed, on 25 random pairs whose surface mostly stays intact, ended over 0.1 eV lower for 8 of 129 structures and as much higher for 1 (by at most 1.2 eV, or 11% of that one's binding against free atoms). It found 6 forms that the first hadn't, and missed 3. With a denser mesh (and a metal one layer thicker) or a wider sheet, the binding per atom of 12 clusters of four against free atoms moved by at most 0.09 eV (2%). Heaped less flat moved by at most 0.11 eV (10% of its mean size), but for one case whose new search missed the lowest heap, by 2.0 eV."], "members": [{"member": "Ag", "note": "Its own record lists doubts.", "r²SCAN+rVV10": 0.7, "RPBE": 0.44, "PBEsol": 0.68}, {"member": "Au", "note": "Its own record lists doubts.", "r²SCAN+rVV10": 0.47, "RPBE": 0.19, "PBEsol": 0.44}, {"member": "Cu", "note": "Its own record lists doubts.", "r²SCAN+rVV10": 0.83, "RPBE": 0.72, "PBEsol": 0.81}, {"member": "Zn", "note": "Its flat form's atoms differ in height by 0.9 Å, so that form isn't a level layer. A reacted structure lies 0.6 eV lower in r²SCAN+rVV10. Its own record lists doubts.", "r²SCAN+rVV10": 0.39, "RPBE": 0.28, "PBEsol": 0.39}], "agreement": {"margin": 0.04, "all methods": {"on_each_member's_sign": {"agree": 4, "disagree": 0}, "on_each_pair's_order": {"agree": 5, "disagree": 1}}, "RPBE against r²SCAN+rVV10": {"on_each_member's_sign": {"agree": 4, "disagree": 0}, "on_each_pair's_order": {"agree": 5, "disagree": 1}, "mean_difference": -0.19, "mean_absolute_difference_as_percent_of_the_mean_size": 31.8, "mean_absolute_difference_in_changes_between_members_as_percent_of_their_mean_size": 42.6}, "PBEsol against r²SCAN+rVV10": {"on_each_member's_sign": {"agree": 4, "disagree": 0}, "on_each_pair's_order": {"agree": 6, "disagree": 0}, "mean_difference": -0.0175, "mean_absolute_difference_as_percent_of_the_mean_size": 2.9, "mean_absolute_difference_in_changes_between_members_as_percent_of_their_mean_size": 5.8}}}]}